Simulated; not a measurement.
{"reaction": "BBr3 + SiF2 → BBr2SiBrF2", "what": "Insertion in the gas: SiF2 inserts into the B–Br bond.", "about": "One reaction of two uncharged molecules in the gas. The first is a precursor for atomic layer or chemical vapour deposition, a fragment of one or the product of its earlier exchanges, and the other a co-reactant, etchant, by-product or radical that it may meet. Such reactions run where doses overlap, and are only analogues of those on a surface. The reaction was listed by rule, so the same pair may react faster in another way, and its molecules may never have been made. Each is taken as a monomer, though some, such as BH3 and many of Al's, dimerise. Formulas show which atoms are joined, and no multiple bonds.", "method": {"program": "PySCF 2.15.1, in Gaussian basis sets with density fitting. Elements beyond Kr have scalar-relativistic core potentials, and lighter ones no relativity.", "search": "The learned potential OrbMol-v2 searched each molecule's shapes, conformers and spins. It sought the path from random guesses with the bonds half made, and by drawing the free molecules together, and followed each saddle down on both sides. Isomers of one complex are taken to interconvert freely.", "structures": "The lowest few forms of each molecule and the lowest path's saddles were relaxed in ωB97X-D3(BJ), in def2-TZVP with def2-SVP on C and H. So were that path's intermediates, and the reactants' complex and the deepest one where the potential binds them by over 34 kJ/mol, in one whole spin. That functional also gave the harmonic vibrations (by finite differences), the dipoles, the Mayer bond orders and the Hirshfeld charges, whose free atoms are spherical, spin-restricted Hartree–Fock ones.", "energies": "Single points on those structures in def2-TZVPD, with no counterpoise correction. ωB97M-V is the main method, and each molecule has the spin that is lowest in it. Open shells are unrestricted, and so is a singlet saddle, pair's complex or molecule with a partly filled d shell, where ωB97X-D3(BJ) finds that lower. Those states were tested for stability only in that functional, from which the others start. The d⁰ molecules of Cr, Ru and Os were tested too, unless a doubt says otherwise, but are taken as open shells only where all four functionals prefer that by 8 kJ/mol or more, since exact exchange favours it. Other singlet molecules are restricted and untested. r²SCAN has no exact exchange, and usually puts barriers too low. Spin–orbit coupling is left out, but for the levels of free O, OH and halogen atoms, which are from separate first-order PBE0 runs in our DFT code.", "CCSD(T)": "On restricted Hartree–Fock orbitals with a frozen core, in def2-TZVPP, plus MP2's change on going to def2-QZVPP. It isn't extrapolated to a complete basis. Transition metals' outer s and p shells, and the d shells of Ga to Br and In to I, are correlated in these valence bases with no counterpoise correction, which overbinds their saddles and complexes (by up to 26 kJ/mol, or 39%, in a few tests in MP2).", "thermal_terms": "Ideal gases at 1 bar, of rigid rotors with unscaled harmonic vibrations, each in one conformer. The entropy of modes under about 100 cm⁻¹ is damped by Grimme's formula. All the methods share these terms.", "rates": "Transition-state theory from the free reactants over each saddle, with Eckart's tunnelling. That is in series with their meeting, as hard spheres 5 Å across, and with the products' parting, by detailed balance with such a meeting (or for a single product, with its falling apart at kT/h). They're forward rates, in the limit of high pressure, with any complex in a steady state. An error of 10 kJ/mol changes one eightfold at 300 °C. The shared entropies' error can be tenfold too, and isn't in the spread."}, "known_errors": ["Against measurements on small molecules, ωB97M-V missed three of our five marks. Its reaction enthalpies are off by 7 kJ/mol on average (8%) in 27 cases with no transition metal, which passed, and by 20 (24%) in 14 with one, which missed. Its 16 rates of abstraction are off threefold on average, which passed. Its 12 other rates are off twentyfold, and their changes between like cases by 106%, which missed. The worst are its only two of transition metals: Ti(NMe2)4 with NH3 is ten million times too slow, for no known reason, and Fe(CO)4 with H2, which changes spin, 20,000 times too fast. Its 20 activation energies are off by 7 kJ/mol (42%), which missed. In that order CCSD(T), which lacks that Ti case, is off by 6%, 16%, elevenfold, eightfold and 21%. Four more cases have no calculated rate. Nearly all the rates are of silanes and germanes, and none is of Mo, W, Ru, Rh or Ir, nor of an exchange between centres, a silylation, an addition to an oxo or a transfer of O.", "In 47 random cases with a rate, most of them small, a separate search from other random starts gave one over ten times higher in 1 (2%), by 300,000 times, and over ten times lower in 2.", "DFT refines only the potential's lowest saddle for a stage, unless that fails. "], "molecules": {"BBr3": {"spin": "singlet", "reacting_bonds": ["B–Br 1.89 Å, order 1.38"], "charges_e": ["B +0.09"], "dipole_D": 0.0, "symmetry_number": 6}, "SiF2": {"spin": "singlet", "dipole_D": 1.09, "symmetry_number": 2}, "BBr2SiBrF2": {"spin": "singlet", "reacting_bonds": ["B–Si 2.00 Å, order 0.91", "Si–Br 2.19 Å, order 1.22"], "charges_e": ["B +0.02", "Si +0.40"], "dipole_D": 1.41, "symmetry_number": 1}}, "the_parted_bond_in_the_product": "B–Br 3.40 Å, order 0.04", "reaction_enthalpy_at_298_K_kJ_mol": {"ωB97M-V": -134.8, "PW6B95-D3(BJ)": -146.2, "PBE0-D3(BJ)": -160.9, "r²SCAN-D4": -168.8, "CCSD(T)": -149.0, "range": "34.0 kJ/mol, 22% of their mean size", "signs": "agree"}, "of_which_zero_point_kJ_mol": 7.7, "reaction_entropy_at_298_K_J_mol_K": -153.2, "ωB97M-V_reaction_free_energy_at_1_bar_kJ_mol": {"100 °C": -76.8, "200 °C": -60.3, "300 °C": -43.9, "400 °C": -27.5}, "paths": [{"whole_spin": "singlet", "tries": 192, "path": "The lowest found. A lower one may exist.", "stages": [{"saddle_between": "the reactants' complex and the product, by descents in DFT", "imaginary_mode_cm-1": "192i", "enthalpy_over_the_free_reactants_at_298_K_kJ_mol": {"ωB97M-V": 10.3, "PW6B95-D3(BJ)": 3.2, "PBE0-D3(BJ)": -5.0, "r²SCAN-D4": -3.9, "CCSD(T)": 12.2, "range": "17.2 kJ/mol, of values near zero", "signs": "differ"}, "of_which_zero_point_kJ_mol": 1.3, "entropy_at_298_K_J_mol_K": -149.6, "parting": ["B–Br 1.94 Å, order 1.22"], "forming": ["B–Si 2.68 Å, order 0.31", "Si–Br 3.02 Å, order 0.18"], "charge_on_the_first_reactants_atoms_e": 0.02, "structure_Å": "Br 0.00 0.00 0.00; B 0.78 -0.40 -1.68; Br 0.92 -2.20 -2.28; Br 1.89 0.94 -2.53; F -0.66 0.60 -4.95; Si -0.99 0.66 -3.39; F -1.35 2.20 -3.18"}]}], "rates": {"°C": [100, 200, 300, 400], "log10_rate_constant_cm3_per_molecule_and_s": {"ωB97M-V": [-15.8, -15.4, -15.2, -15.0], "PW6B95-D3(BJ)": [-14.8, -14.7, -14.5, -14.4], "PBE0-D3(BJ)": [-13.7, -13.8, -13.8, -13.8], "r²SCAN-D4": [-13.8, -13.9, -13.9, -13.9], "CCSD(T)": [-16.1, -15.7, -15.4, -15.1], "range": [2.4, 1.9, 1.6, 1.3]}, "ωB97M-V_log10_chance_per_collision": [-6.3, -6.0, -5.8, -5.6], "ωB97M-V_limited_at_300_°C_by": "a saddle", "ωB97M-V_tunnelling_factor_at_the_highest_saddle": [1.0, 1.0, 1.0, 1.0]}, "doubts": ["A single product has to lose its energy in collisions, so at a reactor's low pressure the rate can be far lower, or the product may fall apart in another way."], "run_times": ["search over shapes, conformers and spins, with the learned potential OrbMol-v2, 3 runs (3 to 7 atoms): 10 to 15 s each on 4 vCPUs (AMD EPYC).", "ωB97X-D3(BJ) relaxations and vibrations, and single points in four functionals, in PySCF, 2 runs (4 to 7 atoms): 130 to 550 s each on 8 vCPUs (AMD EPYC, Intel Xeon).", "ωB97X-D3(BJ) relaxations and vibrations, and single points in four functionals, in PySCF (3 atoms): 40 s on 4 vCPUs (AMD EPYC).", "search for a reaction's path, with the learned potential OrbMol-v2, 2 runs (7 atoms): 163 to 189 s each on 16 vCPUs (AMD EPYC).", "ωB97X-D3(BJ) saddle search and vibrations, and single points in four functionals, in PySCF (7 atoms): 1,997 s on 8 vCPUs (Intel Xeon).", "CCSD(T) in a triple-zeta basis, and MP2 in that and a quadruple-zeta one, in PySCF, 2 runs (7 atoms): 1,156 to 1,592 s each on 16 vCPUs (AMD EPYC, Intel Xeon).", "CCSD(T) in a triple-zeta basis, and MP2 in that and a quadruple-zeta one, in PySCF (4 atoms): 186 s on 8 vCPUs (AMD EPYC).", "CCSD(T) in a triple-zeta basis, and MP2 in that and a quadruple-zeta one, in PySCF (3 atoms): 43 s on 4 vCPUs (AMD EPYC)."]}